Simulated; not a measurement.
{"series": "Wet etching of GeH₂(SiH₃)–SiH₃ by F⁻", "what_changes": "the number of explicit waters", "about": "These values are gathered from the members' own records, and the series may have further members that aren't given here. A pair of members is compared in the methods that have both. The methods disagree on it if two put it in opposite orders, each by more than any stated margin, and it's otherwise too close to tell if one is within that margin. Signs are counted likewise. A percentage is null where the mean size is within the margin. Agreement between methods doesn't show that they're right.", "quantities": [{"quantity": "the free-energy barrier at 25 °C, in kJ/mol, as the largest rise from the separate reactants, their complex or an intermediate", "methods_and_checks": ["Each cluster is a free molecule, whose name gives the bond that breaks after a dash, or as atoms 1 and 2 of its SMILES, and one step's rate isn't a film's etch rate. The functionals' values are def2-TZVPD single points by PySCF 2.15.1, in SMD water unless another continuum is named, on B3LYP-D4's structures, which a learned potential proposed, and with B3LYP-D4's vibrations. Any CCSD(T) is Psi4 1.11's DLPNO, with MP2's correction to the basis limit and ωB97M-V's solvation. The separate reactants are the cluster alone, and the etchant with its waters, each at 1 mol/L but for water, which is pure. Every method's barrier is along the path whose top is the lowest found by ωB97M-V, though it may start from a minimum beside that path, and every method's highest free energy is on that same path, which needn't be the lowest by the other methods. These calculations missed their check against measurements. ωB97M-V's barriers are 13 kJ/mol (17%) off on average for molecules in water, and order 49 of 53 clearly different pairs rightly, but its differences are about as far off as the measured ones are large. Against films' etch rates it's 27 kJ/mol (30%) off for Si, Ge and their compounds, and 44 (54%) too low for metals' oxides. It orders only 24 of 35 clear pairs of films rightly, and wrongly makes nitride faster than silica in dilute HF, and Ge slower than Si in H₂O₂.", {"for": ["no further water molecules", "1 further water molecule"], "about": "The continuum alone hydrates a small ion too weakly, so with few waters the separate reactants lie too high, by tens of kJ/mol where there are none, and the levels above them are too low. The barrier can still be much higher, with so little water to carry a proton or hydrate the group that leaves."}], "members": [{"member": "no further water molecules", "note": "Direct. Its record lists a doubt.", "ωB97M-V": 94.7, "PBE0-D3(BJ)": 104.0, "r²SCAN-D4": 96.5, "LC-ωPBE-D3(BJ)": 120.0, "CCSD(T)": 102.6, "ωB97M-V in C-PCM": 97.2}, {"member": "1 further water molecule", "note": "Direct.", "ωB97M-V": 134.0, "PBE0-D3(BJ)": 137.2, "r²SCAN-D4": 130.4, "LC-ωPBE-D3(BJ)": 149.9, "CCSD(T)": 153.7, "ωB97M-V in C-PCM": 128.9}, {"member": "2 further water molecules", "note": "Direct.", "ωB97M-V": 152.9, "PBE0-D3(BJ)": 159.6, "r²SCAN-D4": 159.0, "LC-ωPBE-D3(BJ)": 172.4, "CCSD(T)": 172.4, "ωB97M-V in C-PCM": 151.1}, {"member": "3 further water molecules", "note": "Direct.", "ωB97M-V": 168.5, "PBE0-D3(BJ)": 174.1, "r²SCAN-D4": 174.2, "LC-ωPBE-D3(BJ)": 187.6, "CCSD(T)": 187.1, "ωB97M-V in C-PCM": 164.7}, {"member": "4 further water molecules", "note": "Direct.", "ωB97M-V": 184.2, "PBE0-D3(BJ)": 189.8, "r²SCAN-D4": 188.4, "LC-ωPBE-D3(BJ)": 202.4, "ωB97M-V in C-PCM": 176.3}, {"member": "6 further water molecules", "note": "Direct. Its record lists a doubt.", "ωB97M-V": 180.1, "PBE0-D3(BJ)": 182.4, "r²SCAN-D4": 183.5, "LC-ωPBE-D3(BJ)": 198.6, "ωB97M-V in C-PCM": 174.0}], "agreement": {"margin": 4.0, "all methods": {"on_each_member's_sign": {"agree": 6, "disagree": 0}, "on_each_pair's_order": {"agree": 14, "disagree": 0, "too_close_to_tell": 1}}, "PBE0-D3(BJ) against ωB97M-V": {"on_each_member's_sign": {"agree": 6, "disagree": 0}, "on_each_pair's_order": {"agree": 15, "disagree": 0}, "mean_difference": 5.45, "mean_absolute_difference_as_percent_of_the_mean_size": 3.6, "mean_absolute_difference_in_changes_between_members_as_percent_of_their_mean_size": 7.6}, "r²SCAN-D4 against ωB97M-V": {"on_each_member's_sign": {"agree": 6, "disagree": 0}, "on_each_pair's_order": {"agree": 15, "disagree": 0}, "mean_difference": 2.93, "mean_absolute_difference_as_percent_of_the_mean_size": 2.7, "mean_absolute_difference_in_changes_between_members_as_percent_of_their_mean_size": 10.1}, "LC-ωPBE-D3(BJ) against ωB97M-V": {"on_each_member's_sign": {"agree": 6, "disagree": 0}, "on_each_pair's_order": {"agree": 14, "disagree": 0, "too_close_to_tell": 1}, "mean_difference": 19.4, "mean_absolute_difference_as_percent_of_the_mean_size": 12.7, "mean_absolute_difference_in_changes_between_members_as_percent_of_their_mean_size": 8.6}, "ωB97M-V in C-PCM against ωB97M-V": {"on_each_member's_sign": {"agree": 6, "disagree": 0}, "on_each_pair's_order": {"agree": 14, "disagree": 0, "too_close_to_tell": 1}, "mean_difference": -3.7, "mean_absolute_difference_as_percent_of_the_mean_size": 3.0, "mean_absolute_difference_in_changes_between_members_as_percent_of_their_mean_size": 11.0}, "CCSD(T) against ωB97M-V": {"on_each_member's_sign": {"agree": 4, "disagree": 0}, "on_each_pair's_order": {"agree": 6, "disagree": 0}, "mean_difference": 16.4, "mean_absolute_difference_as_percent_of_the_mean_size": 11.9, "mean_absolute_difference_in_changes_between_members_as_percent_of_their_mean_size": 15.1}}}, {"quantity": "the path's highest free energy above the separate reactants at 25 °C, in kJ/mol", "methods_and_checks": ["Each cluster is a free molecule, whose name gives the bond that breaks after a dash, or as atoms 1 and 2 of its SMILES, and one step's rate isn't a film's etch rate. The functionals' values are def2-TZVPD single points by PySCF 2.15.1, in SMD water unless another continuum is named, on B3LYP-D4's structures, which a learned potential proposed, and with B3LYP-D4's vibrations. Any CCSD(T) is Psi4 1.11's DLPNO, with MP2's correction to the basis limit and ωB97M-V's solvation. The separate reactants are the cluster alone, and the etchant with its waters, each at 1 mol/L but for water, which is pure. Every method's barrier is along the path whose top is the lowest found by ωB97M-V, though it may start from a minimum beside that path, and every method's highest free energy is on that same path, which needn't be the lowest by the other methods. These calculations missed their check against measurements. ωB97M-V's barriers are 13 kJ/mol (17%) off on average for molecules in water, and order 49 of 53 clearly different pairs rightly, but its differences are about as far off as the measured ones are large. Against films' etch rates it's 27 kJ/mol (30%) off for Si, Ge and their compounds, and 44 (54%) too low for metals' oxides. It orders only 24 of 35 clear pairs of films rightly, and wrongly makes nitride faster than silica in dilute HF, and Ge slower than Si in H₂O₂.", {"for": ["no further water molecules", "1 further water molecule"], "about": "The continuum alone hydrates a small ion too weakly, so with few waters the separate reactants lie too high, by tens of kJ/mol where there are none, and the levels above them are too low. The barrier can still be much higher, with so little water to carry a proton or hydrate the group that leaves."}], "members": [{"member": "no further water molecules", "ωB97M-V": 94.7, "PBE0-D3(BJ)": 104.0, "r²SCAN-D4": 96.5, "LC-ωPBE-D3(BJ)": 120.0, "CCSD(T)": 102.6, "ωB97M-V in C-PCM": 97.2}, {"member": "1 further water molecule", "ωB97M-V": 134.0, "PBE0-D3(BJ)": 137.2, "r²SCAN-D4": 130.4, "LC-ωPBE-D3(BJ)": 149.9, "CCSD(T)": 153.7, "ωB97M-V in C-PCM": 128.9}, {"member": "2 further water molecules", "ωB97M-V": 152.9, "PBE0-D3(BJ)": 159.6, "r²SCAN-D4": 159.0, "LC-ωPBE-D3(BJ)": 172.4, "CCSD(T)": 172.4, "ωB97M-V in C-PCM": 151.1}, {"member": "3 further water molecules", "ωB97M-V": 168.5, "PBE0-D3(BJ)": 174.1, "r²SCAN-D4": 174.2, "LC-ωPBE-D3(BJ)": 187.6, "CCSD(T)": 187.1, "ωB97M-V in C-PCM": 164.7}, {"member": "4 further water molecules", "ωB97M-V": 184.2, "PBE0-D3(BJ)": 189.8, "r²SCAN-D4": 188.4, "LC-ωPBE-D3(BJ)": 202.4, "ωB97M-V in C-PCM": 176.3}, {"member": "6 further water molecules", "ωB97M-V": 180.1, "PBE0-D3(BJ)": 182.4, "r²SCAN-D4": 183.5, "LC-ωPBE-D3(BJ)": 198.6, "ωB97M-V in C-PCM": 174.0}], "agreement": {"margin": 4.0, "all methods": {"on_each_member's_sign": {"agree": 6, "disagree": 0}, "on_each_pair's_order": {"agree": 14, "disagree": 0, "too_close_to_tell": 1}}, "PBE0-D3(BJ) against ωB97M-V": {"on_each_member's_sign": {"agree": 6, "disagree": 0}, "on_each_pair's_order": {"agree": 15, "disagree": 0}, "mean_difference": 5.45, "mean_absolute_difference_as_percent_of_the_mean_size": 3.6, "mean_absolute_difference_in_changes_between_members_as_percent_of_their_mean_size": 7.6}, "r²SCAN-D4 against ωB97M-V": {"on_each_member's_sign": {"agree": 6, "disagree": 0}, "on_each_pair's_order": {"agree": 15, "disagree": 0}, "mean_difference": 2.93, "mean_absolute_difference_as_percent_of_the_mean_size": 2.7, "mean_absolute_difference_in_changes_between_members_as_percent_of_their_mean_size": 10.1}, "LC-ωPBE-D3(BJ) against ωB97M-V": {"on_each_member's_sign": {"agree": 6, "disagree": 0}, "on_each_pair's_order": {"agree": 14, "disagree": 0, "too_close_to_tell": 1}, "mean_difference": 19.4, "mean_absolute_difference_as_percent_of_the_mean_size": 12.7, "mean_absolute_difference_in_changes_between_members_as_percent_of_their_mean_size": 8.6}, "ωB97M-V in C-PCM against ωB97M-V": {"on_each_member's_sign": {"agree": 6, "disagree": 0}, "on_each_pair's_order": {"agree": 14, "disagree": 0, "too_close_to_tell": 1}, "mean_difference": -3.7, "mean_absolute_difference_as_percent_of_the_mean_size": 3.0, "mean_absolute_difference_in_changes_between_members_as_percent_of_their_mean_size": 11.0}, "CCSD(T) against ωB97M-V": {"on_each_member's_sign": {"agree": 4, "disagree": 0}, "on_each_pair's_order": {"agree": 6, "disagree": 0}, "mean_difference": 16.4, "mean_absolute_difference_as_percent_of_the_mean_size": 11.9, "mean_absolute_difference_in_changes_between_members_as_percent_of_their_mean_size": 15.1}}}]}